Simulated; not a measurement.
{"title": "Ag dissolved in ordered Ti₂CN", "series": ["Ag in conducting nitrides, between the sites", "Ag in conducting nitrides, on a metal's site", "Ag in conducting nitrides, on a non-metal's site", "Guests in ordered Ti₂CN, between the sites", "Guests in ordered Ti₂CN, on the C site", "Guests in ordered Ti₂CN, on the N site", "Guests in ordered Ti₂CN, on the Ti site"], "method": "Plane-wave PAW DFT in our DFT code, in a neutral periodic cell of the ideal crystal, of fixed size, at 0 K, with no zero-point energy or spin–orbit coupling. The learned potential PET-OMat-S 1.0 proposed starting structures, and gives none of the values. r²SCAN relaxed them with quicker settings: a 2×2×2 k-mesh, a smearing of 0.2 eV, coarser grids, larger cores for a host's late metals, and plane waves that fade out around 390 eV. r²SCAN's energies are single points at those structures, on a 6×6×6 mesh (interpolated from a coarser one) with that cutoff at 510 eV and a search for lower electronic and magnetic states, and are extrapolated from a smearing of 0.1 eV to none. PBEsol, RPBE and optB86b-vdW gave single points on the coarse mesh, with spin only where r²SCAN has moments and with those structures stretched to each one's own lattice, and take r²SCAN's correction for the mesh.", "definitions": "A solution energy is that of putting one guest atom in the crystal, and is positive where that costs energy. The guest comes from face-centred cubic Ag. A removed host atom joins its own pure element (hexagonal close-packed Ti; diamond; N₂ gas), so energies for different sites aren't for one equilibrium. A relaxation volume is by how much the defect would swell the crystal at a fixed shape (which the bulk modulus also assumes), from the cell's pressure. The strain energy is roughly what that swelling would take off the solution energy, and hasn't been taken off.", "known_errors": "These solution energies haven't been checked against measurements. In tests, a final mesh 1.6 times as dense moved 9 solution energies by 0.03 eV on average (0.9% of their size, and 0.06 eV at most). Cells of twice the size moved 15 solution energies by 0.05 eV on average (1.4% of their size, and 0.19 eV at most). VASP in our DFT code's place moved 9 solution energies by 0.01 eV on average (0.3% of their size, and 0.03 eV at most).", "host": {"name": "ordered Ti₂CN", "structure": "rock salt with C and N in the γ-LiFeO₂ order, as a model of the random alloy", "space_group": "I4_1/amd (141)", "r²SCAN lattice constants, Å": [4.272, 4.272, 8.582], "r²SCAN bulk modulus, GPa": 280, "supercell": "128 sites, at least 12.08 Å from their images", "formation energy, eV per atom": {"r²SCAN": -1.54, "PBEsol": -1.47, "RPBE": -1.24, "optB86b-vdW": -1.49}, "r²SCAN mean Bader charges, e": {"Ti": 1.83, "C": -1.9, "N": -1.76}}, "sites": {"on the Ti site": {"solution energy, eV": {"against pure Ti": {"r²SCAN": 7.34, "PBEsol": 7.4, "RPBE": 7.01, "optB86b-vdW": 7.3}}, "agreement": "r²SCAN, PBEsol, RPBE and optB86b-vdW put it from 7.01 to 7.40 eV, a spread of 5% of r²SCAN's value.", "in r²SCAN": {"guest's nearest atoms' distances, Å": {"C": [2.14, 2.24, 2.24], "N": [2.34, 2.34, 2.47]}, "guest's Bader charge, e": 0.48, "guest's Bader volume, Å³": 12.9, "guest's moment, μB": 0.0, "relaxation volume, Å³": 6.3, "those distances in the perfect crystal, Å": {"C": [2.12, 2.14, 2.14], "N": [2.14, 2.14, 2.17]}, "guest's distance from the site, Å": 0.16, "largest move of a host atom, Å": 0.2, "strain energy of the fixed cell, eV": 0.03, "atoms around the guest (x y z from it, Å)": "C 0.00 0.00 2.14; C 0.00 2.23 -0.20; C 0.00 -2.23 -0.20; N -2.33 0.00 -0.21; N 2.33 0.00 -0.21; N 0.00 0.00 -2.47; Ti 0.00 -2.13 1.93; Ti 0.00 2.13 1.93; Ti -2.14 0.00 2.00; Ti 2.14 0.00 2.00; Ti -2.14 -2.11 -0.21; Ti -2.14 2.11 -0.21; Ti 2.14 -2.11 -0.21; Ti 2.14 2.11 -0.21; Ti 0.00 2.13 -2.29; Ti 0.00 -2.13 -2.29; Ti -2.12 0.00 -2.35; Ti 2.12 0.00 -2.35"}}, "on the C site": {"solution energy, eV": {"against pure C": {"r²SCAN": 6.66, "PBEsol": 6.07, "RPBE": 6.13, "optB86b-vdW": 6.14}}, "agreement": "r²SCAN, PBEsol, RPBE and optB86b-vdW put it from 6.07 to 6.66 eV, a spread of 9% of r²SCAN's value.", "in r²SCAN": {"guest's nearest atoms' distances, Å": {"Ti": [2.39, 2.39, 2.39, 2.39, 2.43, 2.43], "C": [3.02, 3.02, 3.03, 3.03], "N": [3.03, 3.03, 3.03, 3.03, 3.03, 3.03, 3.03, 3.03]}, "guest's Bader charge, e": -0.69, "guest's Bader volume, Å³": 16.5, "guest's moment, μB": 0.0, "relaxation volume, Å³": 14.5, "those distances in the perfect crystal, Å": {"Ti": [2.12, 2.12, 2.14, 2.14, 2.14, 2.14]}, "guest's distance from the site, Å": 0.0, "largest move of a host atom, Å": 0.31, "strain energy of the fixed cell, eV": 0.15, "atoms around the guest (x y z from it, Å)": "Ti 0.00 2.39 0.00; Ti 0.00 -2.39 0.00; Ti 2.39 0.00 -0.01; Ti -2.39 0.00 -0.01; Ti 0.00 0.00 2.43; Ti 0.00 0.00 -2.43; C 0.00 -2.14 2.14; C 0.00 2.14 2.14; C -2.14 0.00 -2.14; C 2.14 0.00 -2.14; N -2.14 -2.14 0.00; N -2.14 2.14 0.00; N 2.14 2.14 0.00; N 2.14 -2.14 0.00; N 0.00 2.14 -2.15; N 0.00 -2.14 -2.15; N 2.14 0.00 2.15; N -2.14 0.00 2.15"}}, "on the N site": {"solution energy, eV": {"against pure N": {"r²SCAN": 8.05, "PBEsol": 7.78, "RPBE": 7.0, "optB86b-vdW": 7.75}}, "agreement": "r²SCAN, PBEsol, RPBE and optB86b-vdW put it from 7.00 to 8.05 eV, a spread of 13% of r²SCAN's value.", "in r²SCAN": {"guest's nearest atoms' distances, Å": {"Ti": [2.41, 2.41, 2.42, 2.42, 2.43, 2.43], "C": [3.02, 3.02, 3.02, 3.02, 3.03, 3.03, 3.04, 3.04], "N": [3.04, 3.04, 3.05, 3.05]}, "guest's Bader charge, e": -0.63, "guest's Bader volume, Å³": 16.4, "guest's moment, μB": 0.0, "relaxation volume, Å³": 16.5, "those distances in the perfect crystal, Å": {"Ti": [2.14, 2.14, 2.14, 2.14, 2.17, 2.17]}, "guest's distance from the site, Å": 0.0, "largest move of a host atom, Å": 0.3, "strain energy of the fixed cell, eV": 0.19, "atoms around the guest (x y z from it, Å)": "Ti 0.00 0.00 -2.41; Ti 0.00 0.00 2.41; Ti 0.00 2.42 0.00; Ti 0.00 -2.42 0.00; Ti -2.43 0.00 0.01; Ti 2.43 0.00 0.01; C -2.14 2.14 0.00; C 2.14 2.14 0.00; C -2.14 -2.14 0.00; C 2.14 -2.14 0.00; C 0.00 2.14 -2.15; C 0.00 -2.14 -2.15; C 2.15 0.00 2.15; C -2.15 0.00 2.15; N 0.00 2.14 2.16; N 0.00 -2.14 2.16; N -2.15 0.00 -2.16; N 2.15 0.00 -2.16"}}, "added, as an interstitial": {"solution energy, eV": {"r²SCAN": 10.94, "PBEsol": 10.5, "RPBE": 10.16, "optB86b-vdW": 10.42}, "agreement": "r²SCAN, PBEsol, RPBE and optB86b-vdW put it from 10.16 to 10.94 eV, a spread of 7% of r²SCAN's value.", "in r²SCAN": {"form": "The guest is on a site of C, 0.13 Å from its centre. Empty or shared site: C (2.9 Å from the guest). An atom of C (2.2 Å from the guest) lies off the sites, 1.29 Å from an atom of C. An atom of C (3.3 Å from the guest) lies off the sites, 1.29 Å from an atom of C.", "guest's nearest atoms' distances, Å": {"C": [2.24], "Ti": [2.39, 2.39, 2.43, 2.43, 2.43, 2.5]}, "guest's Bader charge, e": -0.59, "guest's Bader volume, Å³": 16.1, "guest's moment, μB": 0.0, "relaxation volume, Å³": 25.1, "atoms around the guest (x y z from it, Å)": "C 0.00 1.82 1.31; Ti 2.39 -0.09 -0.13; Ti -2.39 -0.09 -0.13; Ti 0.00 -0.15 2.43; Ti 0.00 2.38 -0.48; Ti 0.00 -2.43 -0.08; Ti 0.00 -0.12 -2.50; N 2.13 -0.09 2.08; N -2.13 -0.09 2.08; N 2.18 2.07 -0.17; N -2.18 2.07 -0.17; C 0.00 -2.23 2.06; N -2.15 -2.22 -0.08; N 2.15 -2.22 -0.08; C 2.14 -0.09 -2.25; C -2.14 -0.09 -2.25; N 0.00 2.03 -2.41; N 0.00 -2.23 -2.24; C 0.00 2.01 2.58", "strain energy of the fixed cell, eV": 0.44}}}, "run_times": ["r²SCAN relaxation of the perfect supercell, in our DFT code (128 atoms): 63 s on 16 vCPUs (AMD EPYC).", "r²SCAN single points at the full cutoff, on the fine mesh with a search for lower electronic states, and on the coarse mesh, in our DFT code, 5 runs (128 to 129 atoms): 909 to 5,220 s each on 16 vCPUs (AMD EPYC, Intel Xeon).", "single points in PBEsol, RPBE, optB86b-vdW, in our DFT code, 5 runs (128 to 129 atoms): 143 to 1,109 s each on 8 vCPUs (AMD EPYC, Intel Xeon).", "relaxations of a reference crystal or molecule in each functional, in our DFT code, 10 runs (1 to 8 atoms): 5 to 119 s each on 8 vCPUs (AMD EPYC).", "a search for single sites' forms with the learned potential PET-OMat-S 1.0, which only proposes structures, 3 runs (128 atoms): 52 to 81 s each on 4 vCPUs (AMD EPYC, Intel Xeon).", "r²SCAN relaxations of one site, in our DFT code, 3 runs (128 atoms): 69 to 129 s each on 8 vCPUs (AMD EPYC).", "r²SCAN single points at the full cutoff, on the fine mesh with a search for lower electronic states, and on the coarse mesh, in our DFT code, 4 runs (128 to 129 atoms): 419 to 804 s each on 32 vCPUs (AMD EPYC, Intel Xeon).", "a search for forms and paths with the learned potential PET-OMat-S 1.0, which only proposes structures, 2 runs (129 atoms): 1,824 to 2,350 s each on 8 vCPUs (Intel Xeon).", "a stretch of the search for the lowest path, which is many r²SCAN relaxations and elastic bands, in our DFT code, 3 runs (129 atoms): 16 to 3,053 s each on 16 vCPUs (AMD EPYC, Intel Xeon).", "single points in HSE06, in our DFT code (129 atoms): 52 s on one H100."]}